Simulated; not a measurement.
{"formula": "Y3Mg3PdSi2", "space_group": "P-62m", "property": "orbital make-up of the electronic states", "method": {"name": "r²SCAN, with Löwdin's projections of the states", "program": "our DFT code", "known_error": "In our tests on 61 crystals, our DFT code and VASP agreed within 0.05 eV on a centre and 1 point on a share nine times in ten, but another choice of orbitals often changes a share by 10 to 60% of itself, and typically moves a centre by 0.1 eV, or by 0.3 for an early metal's d and 0.7 for a metal's p."}, "notes": ["Our DFT code projects the states on free atoms' orbitals, made orthogonal by Löwdin's method, and our own script averages over energy, so counts and shares are approximate.", "A shell's centre is the mean energy of the middle 80% of its filled states, over all its element's atoms, and its marks are the means around their 10% and 90% points. Its count includes its share of the bonds, so a formally empty shell has one too.", "Energies are from the Fermi level, and states are counted down to −12 eV, or −17 for Y 4d and Si 3p. A shell may have gaps between its marks, so its centre is a mean and needn't be a level. Weight in a distant band can pull a mark far out, and the centre too.", "Densities of states are of both spins, and are converged to about 5%, except beside narrow peaks and in dips. Those at the Fermi level are averaged over about 0.1 eV, so beside a steep edge they take in its tail.", "The rest of the states lies in shells that aren't named, such as most elements' outer s, or in no orbital, as between the atoms. Most metals' empty p shells aren't projected on, so their neighbours' counts and shares take in part of that weight.", "The d shell of Y is wide enough to take in part of the neighbours' states, so its weight in the filled states and at the Fermi level can be too high."], "structure": {"cell": {"a": 7.252, "c": 4.245}, "sites": [["Y", "3f", 0.4181, 0, 0], ["Mg", "3g", 0.7577, 0, 0.5], ["Pd", "1a", 0, 0, 0], ["Si", "2d", "1/3", "2/3", 0.5]], "relaxed_in": "r²SCAN", "starting_structure": "a guess, made by putting other elements into another crystal's structure, and relaxing or resizing it with learned potentials"}, "values": {"filled_shells": {"Y 4d": {"electrons_per_atom": 2.2, "centre_eV": -1.96, "lower_mark_eV": -5.5, "upper_mark_eV": -0.4}, "Pd 4d": {"electrons_per_atom": 9.5, "centre_eV": -3.21, "lower_mark_eV": -3.8, "upper_mark_eV": -2.6}, "Si 3p": {"electrons_per_atom": 3.6, "centre_eV": -2.23, "lower_mark_eV": -4.0, "upper_mark_eV": -1.0}}, "states_at_the_fermi_level_per_eV_per_atom": 0.32, "mean_states_per_eV_per_atom_in_ranges_from_the_fermi_level": {"−1.5 to 0 eV": 0.48, "−0.3 to 0 eV": 0.39, "0 to 0.3 eV": 0.31, "0 to 1.5 eV": 0.48}, "shares_at_the_fermi_level_percent": {"Y 4d": 55, "Si 3p": 12, "Pd 4d": 3, "the rest": 30}, "states_at_the_fermi_level_per_eV_per_atom_of_its_element": {"Y 4d": 0.53, "Pd 4d": 0.074, "Si 3p": 0.18}}, "ground_state": {"method": "r²SCAN", "program": "our DFT code", "energy_above_hull_meV_per_atom": 0, "magnetic_order": "none"}, "notes_on_the_results": {"notes": ["Within 1.5 eV of the Fermi level the density of states, per eV and atom and averaged over about 0.1 eV, is highest (0.91) at +1.45 eV. Within 1.5 eV of the Fermi level it is lowest (0.19) at +0.40 eV."]}, "run_times": {"this_property": ["Our DFT code, r²SCAN single point with density of states (9 atoms, 324 k-points, 1,936-point k-mesh for the density of states): 18 s on 16 vCPUs (AMD EPYC)."]}}